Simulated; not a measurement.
{"series": "Paramagnetic pairs with Ba on a site of Hf in monoclinic HfO₂, at the charge 0", "what_changes": "its partner (a small v is a vacancy)", "about": "These values are gathered from the members' own records, and the series may have further members that aren't given here. A pair of members is compared in the methods that have both. The methods disagree on it if two put it in opposite orders, each by more than any stated margin, and it's otherwise too close to tell if one is within that margin. Signs are counted likewise. A percentage is null where the mean size is within the margin. Agreement between methods doesn't show that they're right.", "quantities": [{"quantity": "the principal hyperfine coupling of ¹⁷⁷Hf, for the shell and along the axis where it's largest in HSE06, in MHz", "methods_and_checks": ["These are calculated by DFT in VASP, in HSE06, a dielectric-dependent PBE0, r²SCAN and PBEsol, all at HSE06's static structure, with no spin–orbit coupling. Even in the hybrids, a small isotropic part can be off by tens of per cent or more for that reason, as each record's tests on radicals show. Each cell has one k-point. For the same spin density a coupling goes as 1/S. Against measured couplings, HSE06's median error in size was 7% for nuclei other than transition-metal guests' own, which passed our check, and 39% for those, which missed it: d³ and d⁵ ions were too small, and the d⁷ and d⁸ ions of Co, Ni and Cu too large."], "members": [{"member": "Cu_i, S = 1/2", "note": "the PAW file's error in its metal's a is large", "HSE06": 7.32, "DD-PBE0": 7.47, "r²SCAN": 7.18, "PBEsol": 7.46}, {"member": "F_O, S = 1/2", "note": "on site 2 of O's 2 kinds (3 Hf at a mean 2.08 Å in the crystal); never the lowest charge", "HSE06": -22.0, "DD-PBE0": -21.2, "r²SCAN": -20.2, "PBEsol": -16.4}, {"member": "F_i, S = 1/2", "note": "perhaps not the lowest state", "HSE06": -26.2, "DD-PBE0": -25.5, "r²SCAN": -24.8, "PBEsol": -19.3}, {"member": "H_i, S = 1/2", "note": "never the lowest charge", "HSE06": -21.6, "DD-PBE0": -20.9, "r²SCAN": -19.9, "PBEsol": -16.3}, {"member": "Li_i, S = 1/2", "note": "never the lowest charge", "HSE06": -18.1, "DD-PBE0": -17.4, "r²SCAN": -16.6, "PBEsol": -13.6}, {"member": "Nb_Hf, S = 1/2", "note": "never the lowest charge", "HSE06": -22.7, "DD-PBE0": -21.9, "r²SCAN": -21.0, "PBEsol": -17.0}, {"member": "Ta_Hf, S = 1/2", "note": "never the lowest charge", "HSE06": -22.7, "DD-PBE0": -21.8, "r²SCAN": -20.9, "PBEsol": -16.9}], "agreement": {"margin": 1.0, "all methods": {"on_each_member's_sign": {"agree": 7, "disagree": 0}, "on_each_pair's_order": {"agree": 15, "disagree": 0, "too_close_to_tell": 6}}, "DD-PBE0 against HSE06": {"on_each_member's_sign": {"agree": 7, "disagree": 0}, "on_each_pair's_order": {"agree": 15, "disagree": 0, "too_close_to_tell": 6}, "mean_difference": 0.679, "mean_absolute_difference_as_percent_of_the_mean_size": 3.4, "mean_absolute_difference_in_changes_between_members_as_percent_of_their_mean_size": 2.3}, "r²SCAN against HSE06": {"on_each_member's_sign": {"agree": 7, "disagree": 0}, "on_each_pair's_order": {"agree": 16, "disagree": 0, "too_close_to_tell": 5}, "mean_difference": 1.39, "mean_absolute_difference_as_percent_of_the_mean_size": 7.1, "mean_absolute_difference_in_changes_between_members_as_percent_of_their_mean_size": 6.2}, "PBEsol against HSE06": {"on_each_member's_sign": {"agree": 7, "disagree": 0}, "on_each_pair's_order": {"agree": 15, "disagree": 0, "too_close_to_tell": 6}, "mean_difference": 4.85, "mean_absolute_difference_as_percent_of_the_mean_size": 24.1, "mean_absolute_difference_in_changes_between_members_as_percent_of_their_mean_size": 21.0}}}, {"quantity": "the principal hyperfine coupling of ¹⁷O, for the shell and along the axis where it's largest in HSE06, in MHz", "methods_and_checks": ["These are calculated by DFT in VASP, in HSE06, a dielectric-dependent PBE0, r²SCAN and PBEsol, all at HSE06's static structure, with no spin–orbit coupling. Even in the hybrids, a small isotropic part can be off by tens of per cent or more for that reason, as each record's tests on radicals show. Each cell has one k-point. For the same spin density a coupling goes as 1/S. Against measured couplings, HSE06's median error in size was 7% for nuclei other than transition-metal guests' own, which passed our check, and 39% for those, which missed it: d³ and d⁵ ions were too small, and the d⁷ and d⁸ ions of Co, Ni and Cu too large."], "members": [{"member": "Cu_i, S = 1/2", "note": "the PAW file's error in its metal's a is large", "HSE06": -74.0, "DD-PBE0": -74.2, "r²SCAN": -81.4, "PBEsol": -72.6}, {"member": "F_O, S = 1/2", "note": "on site 2 of O's 2 kinds (3 Hf at a mean 2.08 Å in the crystal); never the lowest charge", "HSE06": -257.0, "DD-PBE0": -252.0, "r²SCAN": -275.0, "PBEsol": -212.0}, {"member": "F_i, S = 1/2", "note": "perhaps not the lowest state", "HSE06": -278.0, "DD-PBE0": -271.0, "r²SCAN": -289.0, "PBEsol": -187.0}, {"member": "H_i, S = 1/2", "note": "never the lowest charge", "HSE06": -259.0, "DD-PBE0": -254.0, "r²SCAN": -278.0, "PBEsol": -214.0}, {"member": "Li_i, S = 1/2", "note": "never the lowest charge", "HSE06": -276.0, "DD-PBE0": -270.0, "r²SCAN": -297.0, "PBEsol": -223.0}, {"member": "Nb_Hf, S = 1/2", "note": "never the lowest charge", "HSE06": -258.0, "DD-PBE0": -253.0, "r²SCAN": -277.0, "PBEsol": -213.0}, {"member": "Ta_Hf, S = 1/2", "note": "never the lowest charge", "HSE06": -258.0, "DD-PBE0": -253.0, "r²SCAN": -276.0, "PBEsol": -213.0}], "agreement": {"margin": 1.0, "all methods": {"on_each_member's_sign": {"agree": 7, "disagree": 0}, "on_each_pair's_order": {"agree": 11, "disagree": 5, "too_close_to_tell": 5}}, "DD-PBE0 against HSE06": {"on_each_member's_sign": {"agree": 7, "disagree": 0}, "on_each_pair's_order": {"agree": 15, "disagree": 0, "too_close_to_tell": 6}, "mean_difference": 4.69, "mean_absolute_difference_as_percent_of_the_mean_size": 2.0, "mean_absolute_difference_in_changes_between_members_as_percent_of_their_mean_size": 3.6}, "r²SCAN against HSE06": {"on_each_member's_sign": {"agree": 7, "disagree": 0}, "on_each_pair's_order": {"agree": 15, "disagree": 1, "too_close_to_tell": 5}, "mean_difference": -16.2, "mean_absolute_difference_as_percent_of_the_mean_size": 6.8, "mean_absolute_difference_in_changes_between_members_as_percent_of_their_mean_size": 8.9}, "PBEsol against HSE06": {"on_each_member's_sign": {"agree": 7, "disagree": 0}, "on_each_pair's_order": {"agree": 11, "disagree": 5, "too_close_to_tell": 5}, "mean_difference": 46.5, "mean_absolute_difference_as_percent_of_the_mean_size": 19.6, "mean_absolute_difference_in_changes_between_members_as_percent_of_their_mean_size": 43.7}}}]}